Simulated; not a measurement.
{"series": "The 180° wall on (31-40), an IDB* with a kink every 3½ cells, whose step moves those kinks, in bulk GaP that is strained across its polar axis", "what_changes": "the biaxial strain", "about": "These values are gathered from the members' own records, and the series may have further members that aren't given here. A pair of members is compared in the methods that have both. The methods disagree on it if two put it in opposite orders, each by more than any stated margin, and it's otherwise too close to tell if one is within that margin. Signs are counted likewise. A percentage is null where the mean size is within the margin. Agreement between methods doesn't show that they're right.", "quantities": [{"quantity": "the wall's energy, in mJ/m²", "methods_and_checks": ["Plane-wave PAW DFT at 0 K in the DFT code. r²SCAN+rVV10, r²SCAN and PBEsol each have their own structures, and the LDA and HSE06 are single points on the first's, scaled to their own lattices. No directly measured wall energy was found to check these against."], "members": [{"member": "−3%", "r²SCAN+rVV10": 360.3, "r²SCAN": 336.9, "PBEsol": 320.5, "LDA": 346.8, "HSE06": 321.9}, {"member": "0%", "r²SCAN+rVV10": 299.3, "r²SCAN": 279.5, "PBEsol": 265.9, "LDA": 288.8, "HSE06": 267.3}], "agreement": {"margin": 2.0, "all methods": {"on_each_member's_sign": {"agree": 2, "disagree": 0}, "on_each_pair's_order": {"agree": 1, "disagree": 0}}, "r²SCAN against r²SCAN+rVV10": {"on_each_member's_sign": {"agree": 2, "disagree": 0}, "on_each_pair's_order": {"agree": 1, "disagree": 0}, "mean_difference": -21.6, "mean_absolute_difference_as_percent_of_the_mean_size": 6.5, "mean_absolute_difference_in_changes_between_members_as_percent_of_their_mean_size": 5.9}, "PBEsol against r²SCAN+rVV10": {"on_each_member's_sign": {"agree": 2, "disagree": 0}, "on_each_pair's_order": {"agree": 1, "disagree": 0}, "mean_difference": -36.6, "mean_absolute_difference_as_percent_of_the_mean_size": 11.1, "mean_absolute_difference_in_changes_between_members_as_percent_of_their_mean_size": 10.5}, "LDA against r²SCAN+rVV10": {"on_each_member's_sign": {"agree": 2, "disagree": 0}, "on_each_pair's_order": {"agree": 1, "disagree": 0}, "mean_difference": -12.0, "mean_absolute_difference_as_percent_of_the_mean_size": 3.6, "mean_absolute_difference_in_changes_between_members_as_percent_of_their_mean_size": 4.9}, "HSE06 against r²SCAN+rVV10": {"on_each_member's_sign": {"agree": 2, "disagree": 0}, "on_each_pair's_order": {"agree": 1, "disagree": 0}, "mean_difference": -35.2, "mean_absolute_difference_as_percent_of_the_mean_size": 10.7, "mean_absolute_difference_in_changes_between_members_as_percent_of_their_mean_size": 10.5}}}, {"quantity": "the barrier to one step of the whole wall, in mJ/m²", "methods_and_checks": ["Plane-wave PAW DFT at 0 K in the DFT code. r²SCAN+rVV10, r²SCAN and PBEsol each have their own structures, and the LDA and HSE06 are single points on the first's, scaled to their own lattices. These barriers are for a periodic cell, and none has been checked against a measurement. In AlN eight defects' effects on one changed by 100% of their mean size, on average, in a cell of twice the area."], "members": [{"member": "−3%", "r²SCAN+rVV10": 168.6, "r²SCAN": 168.2, "PBEsol": 162.7, "LDA": 170.4, "HSE06": 168.7}, {"member": "0%", "r²SCAN+rVV10": 143.9, "r²SCAN": 143.9, "PBEsol": 137.1, "LDA": 143.4, "HSE06": 143.1}], "agreement": {"margin": 2.0, "all methods": {"on_each_member's_sign": {"agree": 2, "disagree": 0}, "on_each_pair's_order": {"agree": 1, "disagree": 0}}, "r²SCAN against r²SCAN+rVV10": {"on_each_member's_sign": {"agree": 2, "disagree": 0}, "on_each_pair's_order": {"agree": 1, "disagree": 0}, "mean_difference": -0.2, "mean_absolute_difference_as_percent_of_the_mean_size": 0.1, "mean_absolute_difference_in_changes_between_members_as_percent_of_their_mean_size": 1.6}, "PBEsol against r²SCAN+rVV10": {"on_each_member's_sign": {"agree": 2, "disagree": 0}, "on_each_pair's_order": {"agree": 1, "disagree": 0}, "mean_difference": -6.35, "mean_absolute_difference_as_percent_of_the_mean_size": 4.1, "mean_absolute_difference_in_changes_between_members_as_percent_of_their_mean_size": 3.6}, "LDA against r²SCAN+rVV10": {"on_each_member's_sign": {"agree": 2, "disagree": 0}, "on_each_pair's_order": {"agree": 1, "disagree": 0}, "mean_difference": 0.65, "mean_absolute_difference_as_percent_of_the_mean_size": 0.7, "mean_absolute_difference_in_changes_between_members_as_percent_of_their_mean_size": 9.3}, "HSE06 against r²SCAN+rVV10": {"on_each_member's_sign": {"agree": 2, "disagree": 0}, "on_each_pair's_order": {"agree": 1, "disagree": 0}, "mean_difference": -0.35, "mean_absolute_difference_as_percent_of_the_mean_size": 0.3, "mean_absolute_difference_in_changes_between_members_as_percent_of_their_mean_size": 3.6}}}]}